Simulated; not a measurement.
{"series": "Crystals of Hf and N", "what_changes": "the composition, and with it the structure", "about": "These values are gathered from the members' own records, and the series may have further members that aren't given here. A pair of members is compared in the methods that have both. The methods disagree on it if two put it in opposite orders, each by more than any stated margin, and it's otherwise too close to tell if one is within that margin. Signs are counted likewise. A percentage is null where the mean size is within the margin. Agreement between methods doesn't show that they're right.", "quantities": [{"quantity": "the static energy of formation from the elements, in eV an atom", "methods_and_checks": ["Plane-wave PAW DFT, with no Hubbard U or spin–orbit coupling. rev-vdW-DF2 made the structures, and the other functionals are single points on those. Each energy had a search for lower electronic states, and is extrapolated to no smearing. optB88-vdW is close kin to rev-vdW-DF2, so their agreement shows little, and RPBE has no dispersion, which leaves layered and molecular crystals strained or unbound. N is counted from the free molecule. This sort of solid hasn't been checked against measurements here."], "members": [{"member": "HfN in Fm-3m (225)", "rev-vdW-DF2": -1.849, "r²SCAN+rVV10": -1.969, "optB88-vdW": -1.868, "RPBE": -1.459}, {"member": "Hf3N4 in I-43d (220)", "rev-vdW-DF2": -1.716, "r²SCAN+rVV10": -1.88, "optB88-vdW": -1.75, "RPBE": -1.302}], "agreement": {"margin": 0.01, "all methods": {"on_each_member's_sign": {"agree": 2, "disagree": 0}, "on_each_pair's_order": {"agree": 1, "disagree": 0}}, "r²SCAN+rVV10 against rev-vdW-DF2": {"on_each_member's_sign": {"agree": 2, "disagree": 0}, "on_each_pair's_order": {"agree": 1, "disagree": 0}, "mean_difference": -0.142, "mean_absolute_difference_as_percent_of_the_mean_size": 8.0, "mean_absolute_difference_in_changes_between_members_as_percent_of_their_mean_size": 33.1}, "optB88-vdW against rev-vdW-DF2": {"on_each_member's_sign": {"agree": 2, "disagree": 0}, "on_each_pair's_order": {"agree": 1, "disagree": 0}, "mean_difference": -0.0265, "mean_absolute_difference_as_percent_of_the_mean_size": 1.5, "mean_absolute_difference_in_changes_between_members_as_percent_of_their_mean_size": 11.3}, "RPBE against rev-vdW-DF2": {"on_each_member's_sign": {"agree": 2, "disagree": 0}, "on_each_pair's_order": {"agree": 1, "disagree": 0}, "mean_difference": 0.402, "mean_absolute_difference_as_percent_of_the_mean_size": 22.6, "mean_absolute_difference_in_changes_between_members_as_percent_of_their_mean_size": 18.0}}}]}